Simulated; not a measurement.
{"formula": "PdP2O7", "space_group": "P2_1/c", "property": "effective masses", "method": {"name": "r²SCAN without spin–orbit coupling or phonons, as the bare bands' conductivity masses, averaged over each edge's carriers at 300 K", "program": "The DFT code and BoltzTraP2 26.3.1", "known_error": "We have no test on the edges of a gap that may lie between d levels, whose masses depend strongly on the functional."}, "notes": ["A carrier's mass is the harmonic mean over directions.", "The distance to the next band is the least at one k-point, among the states within 0.1 eV of the edge.", "Values are capped at 50 mₑ. A heavier mass is only rough, and the interpolation's noise can make it far too light.", "The remaining notes are on the crystal's structure and ground state.", "In our tests on compounds of Rh, Ir, Pd, Pt or Au with oxygen or a halogen, the gap in r²SCAN was typically 30 to 50% narrower than HSE06's, which may itself be too wide."], "caution": "Some of these results are doubtful; see the notes after them.", "structure": {"cell": {"a": 7.101, "b": 7.869, "c": 9.391, "beta": 113.19}, "sites": [["Pd", "2a", 0, 0, 0], ["Pd", "2d", 0.5, 0, 0.5], ["P", "4e", 0.0676, 0.1782, 0.3199], ["P", "4e", 0.3453, 0.747, 0.2078], ["O", "4e", 0.0576, 0.1866, 0.1544], ["O", "4e", 0.1226, 0.1412, 0.8829], ["O", "4e", 0.1513, 0.6301, 0.1821], ["O", "4e", 0.199, 0.0352, 0.4207], ["O", "4e", 0.277, 0.5996, 0.6011], ["O", "4e", 0.4472, 0.7142, 0.8809], ["O", "4e", 0.5007, 0.6372, 0.1761]], "relaxed_in": "r²SCAN", "starting_structure": "a guess, made by putting other elements into another crystal's structure, and relaxing or resizing it with learned potentials"}, "values": {"electron_mass_mₑ": 0.89, "electron_masses_by_direction_mₑ": {"along c": 0.51, "along b": 0.71, "normal to the bc plane": "over 50"}, "electron_density_of_states_mass_mₑ": 1.8, "effective_density_of_conduction_states_at_300_K_per_cm3": 6.1e+19, "conduction_bottom_at": "Γ", "distance_to_the_next_conduction_band_eV": 0.08, "hole_mass_mₑ": 2.8, "hole_masses_by_direction_mₑ": {"along [101]": 1.8, "along b": 3.4, "at 16° from [10−1]": 4.1}, "hole_density_of_states_mass_mₑ": 2.7, "effective_density_of_valence_states_at_300_K_per_cm3": 1.1e+20, "valence_top_at": "Γ", "distance_to_the_next_valence_band_eV": 0.09}, "ground_state": {"method": "r²SCAN", "program": "dft", "energy_above_hull_meV_per_atom": 0, "magnetic_order": "none"}, "notes_on_the_results": {"notes": ["Electrons, whose edge lies at Γ: 0.51 mₑ along c, 0.71 along b and 60 normal to the bc plane, with a harmonic mean of 0.89. Their density-of-states mass, with all bands and valleys, is 1.80 mₑ. At the edge's own wavevector, the next band lies 0.13 eV higher. Among the states within 0.1 eV of the edge, that vertical distance falls to about 0.08 eV.", "The gap of these bands, 1.31 eV, is well under HSE06's with spin–orbit coupling, 2.63, so their edges may be other states than the real ones, or have other shapes."]}, "run_times": {"this_property": ["r²SCAN single point with band energies, 5 runs (40 atoms, 24 k-points): from 18 s (bands at 40 k-points) to 53 s (bands at 320 k-points) on 16 vCPUs (AMD EPYC), summing to 3.4 min.", "BoltzTraP2, band interpolation and Boltzmann transport (40 atoms, 12 bands, 543 irreducible k-points): 6 s on 4 vCPUs (AMD EPYC).", "Together these used 54 vCPU-minutes."]}}